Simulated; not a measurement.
{"reaction": "WOF4 + (CH3)3CNH2 → WO((CH3)3CNH)F3 + HF", "what": "Protolysis in the gas: the (CH3)3CNH of (CH3)3CNH2 takes the place of F on W, and that leaves with its H.", "about": "One reaction of two uncharged molecules in the gas. The first is a precursor for atomic layer or chemical vapour deposition, a fragment of one or the product of its earlier exchanges, and the other a co-reactant, etchant, by-product or radical that it may meet. Such reactions run where doses overlap, and are only analogues of those on a surface. The reaction was listed by rule, so the same pair may react faster in another way, and its molecules may never have been made. Each is taken as a monomer, though some, such as BH3 and many of Al's, dimerise. Formulas show which atoms are joined, and no multiple bonds.", "method": {"program": "PySCF 2.15.1, in Gaussian basis sets with density fitting. Elements beyond Kr have scalar-relativistic core potentials, and lighter ones no relativity.", "search": "The learned potential OrbMol-v2 searched each molecule's shapes, conformers and spins. It sought the path from random guesses with the bonds half made, and by drawing the free molecules together, and followed each saddle down on both sides. Isomers of one complex are taken to interconvert freely.", "structures": "The lowest few forms of each molecule and the lowest path's saddles were relaxed in ωB97X-D3(BJ), in def2-TZVP with def2-SVP on C and H. So were that path's intermediates, and the reactants' complex and the deepest one where the potential binds them by over 34 kJ/mol, in one whole spin. That functional also gave the harmonic vibrations (by finite differences), the dipoles, the Mayer bond orders and the Hirshfeld charges, whose free atoms are spherical, spin-restricted Hartree–Fock ones.", "energies": "Single points on those structures in def2-TZVPD, with no counterpoise correction. ωB97M-V is the main method, and each molecule has the spin that is lowest in it. Open shells are unrestricted, and so is a singlet saddle, pair's complex or molecule with a partly filled d shell, where ωB97X-D3(BJ) finds that lower. Those states were tested for stability only in that functional, from which the others start. The d⁰ molecules of Cr, Ru and Os were tested too, unless a doubt says otherwise, but are taken as open shells only where all four functionals prefer that by 8 kJ/mol or more, since exact exchange favours it. Other singlet molecules are restricted and untested. r²SCAN has no exact exchange, and usually puts barriers too low. Spin–orbit coupling is left out, but for the levels of free O, OH and halogen atoms, which are from separate first-order PBE0 runs in our DFT code.", "thermal_terms": "Ideal gases at 1 bar, of rigid rotors with unscaled harmonic vibrations, each in one conformer. The entropy of modes under about 100 cm⁻¹ is damped by Grimme's formula. All the methods share these terms.", "rates": "Transition-state theory from the free reactants over each saddle, with Eckart's tunnelling. That is in series with their meeting, as hard spheres 5 Å across, and with the products' parting, by detailed balance with such a meeting (or for a single product, with its falling apart at kT/h). They're forward rates, in the limit of high pressure, with any complex in a steady state. An error of 10 kJ/mol changes one eightfold at 300 °C. The shared entropies' error can be tenfold too, and isn't in the spread."}, "known_errors": ["Against measurements on small molecules, ωB97M-V missed three of our five marks. Its reaction enthalpies are off by 7 kJ/mol on average (8%) in 27 cases with no transition metal, which passed, and by 20 (24%) in 14 with one, which missed. Its 16 rates of abstraction are off threefold on average, which passed. Its 12 other rates are off twentyfold, and their changes between like cases by 106%, which missed. The worst are its only two of transition metals: Ti(NMe2)4 with NH3 is ten million times too slow, for no known reason, and Fe(CO)4 with H2, which changes spin, 20,000 times too fast. Its 20 activation energies are off by 7 kJ/mol (42%), which missed. In that order CCSD(T), which lacks that Ti case, is off by 6%, 16%, elevenfold, eightfold and 21%. Four more cases have no calculated rate. Nearly all the rates are of silanes and germanes, and none is of Mo, W, Ru, Rh or Ir, nor of an exchange between centres, a silylation, an addition to an oxo or a transfer of O.", "In 47 random cases with a rate, most of them small, a separate search from other random starts gave one over ten times higher in 1 (2%), by 300,000 times, and over ten times lower in 2.", "DFT refines only the potential's lowest saddle for a stage, unless that fails. "], "molecules": {"WOF4": {"spin": "singlet", "reacting_bonds": ["W–F 1.85 Å, order 1.02"], "charges_e": ["W +1.01"], "dipole_D": 0.39, "symmetry_number": 4}, "(CH3)3CNH2": {"spin": "singlet", "reacting_bonds": ["H–N 1.02 Å, order 0.99"], "dipole_D": 1.29, "symmetry_number": 1}, "WO((CH3)3CNH)F3": {"spin": "singlet", "reacting_bonds": ["W–N 1.90 Å, order 1.30"], "charges_e": ["W +0.86"], "dipole_D": 5.72, "symmetry_number": 1}, "HF": {"spin": "singlet", "reacting_bonds": ["H–F 0.93 Å, order 0.97"], "dipole_D": 1.9, "symmetry_number": 1}}, "reaction_enthalpy_at_298_K_kJ_mol": {"ωB97M-V": 26.4, "PW6B95-D3(BJ)": 17.8, "PBE0-D3(BJ)": 18.5, "r²SCAN-D4": 31.3, "range": "13.5 kJ/mol, 57% of their mean size", "signs": "agree"}, "of_which_zero_point_kJ_mol": -8.4, "reaction_entropy_at_298_K_J_mol_K": -26.6, "ωB97M-V_reaction_free_energy_at_1_bar_kJ_mol": {"100 °C": 36.9, "200 °C": 40.3, "300 °C": 43.5, "400 °C": 46.6}, "paths": [{"whole_spin": "singlet", "tries": 160, "path": "The lowest found. A lower one may exist.", "stages": [{"saddle_between": "the reactants' complex and the products' complex, by descents in DFT", "imaginary_mode_cm-1": "199i", "enthalpy_over_the_free_reactants_at_298_K_kJ_mol": {"ωB97M-V": 21.4, "PW6B95-D3(BJ)": 18.6, "PBE0-D3(BJ)": 20.2, "r²SCAN-D4": 24.7, "range": "6.1 kJ/mol, 29% of their mean size", "signs": "agree"}, "of_which_zero_point_kJ_mol": -2.9, "entropy_at_298_K_J_mol_K": -160.6, "parting": ["W–F 2.60 Å, order 0.15", "H–N 2.19 Å, order 0.04"], "forming": ["W–N 1.96 Å, order 1.09", "H–F 0.94 Å, order 0.91"], "charge_on_the_first_reactants_atoms_e": -0.18, "structure_Å": "W 0.00 0.00 0.00; F 2.09 0.51 -1.47; F -0.36 -0.90 -1.60; F 1.23 -1.34 0.43; F -0.64 1.51 -0.89; O -1.23 -0.42 1.06; C 3.20 0.72 2.12; H 3.77 1.41 1.48; H 3.20 -0.28 1.68; H 3.72 0.67 3.09; C 1.76 1.23 2.31; C 1.76 2.65 2.88; H 0.74 3.02 3.01; H 2.26 2.67 3.87; H 2.31 3.35 2.22; C 0.98 0.30 3.24; H -0.06 0.63 3.34; H 1.45 0.30 4.23; H 0.98 -0.73 2.86; N 1.11 1.30 0.97; H 2.47 0.82 -0.67; H 1.15 2.22 0.57"}], "lowest_complexes_found": [{"what": "the reactants' complex", "enthalpy_over_the_free_reactants_at_298_K_kJ_mol": {"ωB97M-V": -118.7, "PW6B95-D3(BJ)": -115.5, "PBE0-D3(BJ)": -113.9, "r²SCAN-D4": -114.2, "range": "4.8 kJ/mol, 4% of their mean size", "signs": "agree"}, "entropy_at_298_K_J_mol_K": -173.5, "parting": ["W–F 1.87 Å, order 0.98", "H–N 1.02 Å, order 0.96"], "forming": ["W–N 2.40 Å, order 0.31", "H–F 2.57 Å, order 0.00"], "charge_on_the_first_reactants_atoms_e": -0.23}]}], "rates": {"°C": [100, 200, 300, 400], "log10_rate_constant_cm3_per_molecule_and_s": {"ωB97M-V": [-17.9, -17.1, -16.6, -16.2], "PW6B95-D3(BJ)": [-17.5, -16.8, -16.3, -16.0], "PBE0-D3(BJ)": [-17.7, -17.0, -16.5, -16.1], "r²SCAN-D4": [-18.3, -17.5, -16.9, -16.4], "range": [0.8, 0.7, 0.6, 0.4]}, "ωB97M-V_log10_chance_per_collision": [-8.4, -7.6, -7.1, -6.8], "ωB97M-V_limited_at_300_°C_by": "a saddle", "ωB97M-V_tunnelling_factor_at_the_highest_saddle": [1.0, 1.0, 1.0, 1.0]}, "run_times": ["search over shapes, conformers and spins, with the learned potential OrbMol-v2, 4 runs (2 to 20 atoms): 12 to 58 s each on 4 vCPUs (AMD EPYC, Intel Xeon).", "ωB97X-D3(BJ) relaxations and vibrations, and single points in four functionals, in PySCF (6 atoms): 185 s on 8 vCPUs (AMD EPYC).", "ωB97X-D3(BJ) relaxations and vibrations, and single points in four functionals, in PySCF, 2 runs (2 to 16 atoms): 10 to 340 s each on 4 vCPUs (AMD EPYC).", "ωB97X-D3(BJ) relaxations and vibrations, and single points in four functionals, in PySCF (20 atoms): 1,218 s on 16 vCPUs (AMD EPYC).", "search for a reaction's path, with the learned potential OrbMol-v2, 2 runs (22 atoms): 660 to 1,021 s each on 16 vCPUs (AMD EPYC, Intel Xeon).", "ωB97X-D3(BJ) saddle search and vibrations, and single points in four functionals, in PySCF (22 atoms): 10,859 s on 16 vCPUs (AMD EPYC).", "ωB97X-D3(BJ) relaxation of a complex, its vibrations, and single points in four functionals, in PySCF (22 atoms): 1,703 s on 16 vCPUs (AMD EPYC)."]}